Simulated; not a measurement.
{"formula": "Li2HfCl6", "space_group": "P-31c", "property": "effective masses", "method": {"name": "r²SCAN+rVV10 without spin–orbit coupling or phonons, as the bare bands' conductivity masses, averaged over each edge's carriers at 300 K", "program": "The DFT code and BoltzTraP2 26.3.1"}, "notes": ["A carrier's mass is the harmonic mean over directions.", "The distance to the next band is the least at one k-point, among the states within 0.1 eV of the edge.", "The remaining notes are on the crystal's structure and ground state.", "The gap of a halide in r²SCAN+rVV10 is typically 25 to 35% too narrow, by our tests."], "caution": "Some of these results are doubtful; see the notes after them.", "values": {"electron_mass_mₑ": 4.3, "electron_masses_by_direction_mₑ": {"in the ab plane": 3.0, "along c": 30}, "electron_density_of_states_mass_mₑ": 12, "effective_density_of_conduction_states_at_300_K_per_cm3": 1e+21, "conduction_bottom_at": "M", "distance_to_the_next_conduction_band_eV": 0.0, "hole_mass_mₑ": 1.7, "hole_masses_by_direction_mₑ": {"in the ab plane": 4.8, "along c": 0.74}, "hole_density_of_states_mass_mₑ": 3.5, "effective_density_of_valence_states_at_300_K_per_cm3": 1.7e+20, "valence_top_at": "Γ", "distance_to_the_next_valence_band_eV": 0.09}, "structure": {"cell": {"a": 6.286, "c": 11.657}, "sites": [["Li", "2a", 0, 0, 0.25], ["Li", "2c", "1/3", "2/3", 0.25], ["Hf", "2d", "2/3", "1/3", 0.25], ["Cl", "12i", 0.0117, 0.3446, 0.6308]], "relaxed_in": "r²SCAN+rVV10", "starting_structure": "a guess, made by putting other elements into another crystal's structure, and relaxing or resizing it with learned potentials"}, "ground_state": {"method": "r²SCAN+rVV10", "program": "dft", "energy_above_hull_meV_per_atom": 0, "magnetic_order": "none"}, "notes_on_the_results": {"notes": ["The remaining notes are on the crystal's structure and ground state.", "Learned potentials relaxed some other structures of this formula and put them higher, and DFT didn't calculate them, so one may still be lower."], "on_the_method": {"known_error": "We have no test on bands as narrow as its electrons', whose masses depend strongly on the functional, and whose real carriers often hop as small polarons, while in our tests the holes' masses of nine semiconductors were 13% off HSE06's."}}, "run_times": {"this_property": ["r²SCAN+rVV10 single point with band energies, 5 runs (18 atoms, 32 k-points): from 8 s (bands at 28 k-points) to 57 s (bands at 320 k-points) on 16 vCPUs, summing to 2.1 min.", "r²SCAN+rVV10 single point with band energies (18 atoms, 32 k-points, bands at 1 k-point): 15 s on 4 vCPUs (Intel Xeon).", "BoltzTraP2, band interpolation and Boltzmann transport (18 atoms, 15 bands, 278 irreducible k-points): 8 s on 4 vCPUs (AMD EPYC).", "Together these used 35 vCPU-minutes."]}}